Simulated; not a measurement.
{"formula": "Sc8SbTe3", "space_group": "Pm", "property": "Bader charges", "method": {"name": "r²SCAN, with Bader's analysis of an all-electron density by linearised augmented plane waves (LAPW), on the structure that was relaxed by PAW", "program": "The DFT code, after a first analysis in the DFT code", "known_error": "LAPW is used since a first analysis by PAW showed a very flat density between the atoms. There a small change of the density can create, remove or multiply the electrons outside the atoms, and the DFT code warns that even a small error or strain can change an atom's charge by over 1 e. We give no figure for LAPW's own error, and these values are for one functional, one volume and one k-mesh, and for its default basis. A larger basis can still change or remove a faint maximum."}, "notes": ["Sites are numbered by element in the order of the structure's list, and are given only where an element's atoms differ by 0.05 e or more.", "A Bader charge is not an oxidation state: in a salt it's usually smaller, and in an alloy it also counts how the atoms share the space.", "Our own script averages the atoms' charges, and gives any maximum of the density on a bond between two like atoms of a non-metal or metalloid to those atoms.", "Electrons between the atoms, as in an electride, count as an atom's unless the density has a maximum there.", "The values leave out spin–orbit coupling."], "caution": "The crystal's structure or ground state is in some doubt; see the notes after the results.", "values": {"mean_charges_e": {"Sc": 0.96, "Sb": -2.28, "Te": -1.73}, "charges_of_unlike_sites_e": {"Sc1": 1.18, "Sc2": 1.18, "Sc3": 0.63, "Sc4": 1.02, "Sc5": 0.57, "Sc6": 1.32, "Sc7": 0.82, "Sc8": 0.71, "Sc9": 1.37, "Sc10": 0.91, "Sc11": 1.08, "Sc12": 0.69, "Sc13": 0.82, "Sc14": 1.35, "Sc15": 0.58, "Sc16": 1.08, "Sc17": 0.63, "Sc18": 1.18, "Sc19": 1.17, "Sc20": 0.57, "Sc21": 1.08, "Sc22": 0.87, "Sc23": 1.37, "Sc24": 0.84, "Te1": -1.64, "Te2": -1.75, "Te3": -1.74, "Te4": -1.63, "Te5": -1.76, "Te6": -2.01, "Te7": -1.63, "Te8": -1.63, "Te9": -1.75}, "mean_basin_volumes_Å3": {"Sc": 16.7, "Sb": 38.6, "Te": 37.3}, "electrons_outside_the_atoms_per_formula_unit": 0.2}, "structure": {"cell": {"a": 10.717, "b": 4.004, "c": 19.989, "beta": 90.02}, "sites": [["Sc", "1a", 0, 0, 0], ["Sc", "1a", 0.0045, 0, 0.5002], ["Sc", "1a", 0.1467, 0, 0.2657], ["Sc", "1a", 0.284, 0, 0.6111], ["Sc", "1a", 0.3213, 0, 0.4105], ["Sc", "1a", 0.3738, 0, 0.8054], ["Sc", "1a", 0.4122, 0, 0.1669], ["Sc", "1a", 0.5921, 0, 0.6669], ["Sc", "1a", 0.6292, 0, 0.304], ["Sc", "1a", 0.6836, 0, 0.9109], ["Sc", "1a", 0.7189, 0, 0.1113], ["Sc", "1a", 0.8576, 0, 0.7655], ["Sc", "1b", 0.0919, 0.5, 0.3802], ["Sc", "1b", 0.1299, 0.5, 0.7425], ["Sc", "1b", 0.1829, 0.5, 0.1366], ["Sc", "1b", 0.2193, 0.5, 0.9357], ["Sc", "1b", 0.3576, 0.5, 0.2814], ["Sc", "1b", 0.4999, 0.5, 0.0472], ["Sc", "1b", 0.5039, 0.5, 0.5462], ["Sc", "1b", 0.6479, 0.5, 0.7821], ["Sc", "1b", 0.7852, 0.5, 0.4358], ["Sc", "1b", 0.8202, 0.5, 0.6366], ["Sc", "1b", 0.8751, 0.5, 0.243], ["Sc", "1b", 0.9118, 0.5, 0.8802], ["Sb", "1a", 0.1075, 0, 0.8495], ["Sb", "1a", 0.8963, 0, 0.3495], ["Sb", "1b", 0.6078, 0.5, 0.1975], ["Te", "1a", 0.0262, 0, 0.6481], ["Te", "1a", 0.2853, 0, 0.038], ["Te", "1a", 0.7189, 0, 0.5379], ["Te", "1a", 0.9777, 0, 0.148], ["Te", "1b", 0.219, 0.5, 0.5093], ["Te", "1b", 0.3958, 0.5, 0.6985], ["Te", "1b", 0.4779, 0.5, 0.899], ["Te", "1b", 0.5266, 0.5, 0.3988], ["Te", "1b", 0.7856, 0.5, 0.0092]], "relaxed_in": "r²SCAN", "starting_structure": "a guess, made by putting other elements into another crystal's structure, and relaxing or resizing it with learned potentials"}, "ground_state": {"method": "r²SCAN", "program": "dft", "energy_above_hull_meV_per_atom": 0, "magnetic_order": "ferromagnetic", "kind_of_order_is_decided_in_this_method": false}, "notes_on_the_results": {"notes": ["The density has maxima away from the nuclei, whose 0.20 electrons per formula unit belong to no atom.", "Those maxima are faint: on the way to a nearby nucleus the density falls by at most 0.41%. The charges of a formula unit's atoms add up to the electrons outside the atoms, and so depend on them too.", "Without the faint maxima, the charge of one of Sc's sites would be about 0.15 e lower, by a rough estimate that shares each maximum equally among its nearest atoms.", "A run by PAW on the same build, with a cutoff of 700 eV, has 0.19 electrons per formula unit outside the atoms, and the same charges within 0.02 e.", "The LAPW run was spin-polarised, and its cell of 36 atoms ended with an absolute magnetisation of 3.46 μB, for the first analysis's 3.35. Its warning lost_moment compares with the moments that it began with.", "The remaining notes are on the crystal's structure and ground state.", "The magnetic order is undecided, since the lowest states are too close to rank with confidence. DFT often gives a metal weak moments that the real one lacks, so this one's may not be real."]}, "run_times": {"this_property": ["r²SCAN single point with Bader charges (36 atoms, 108 k-points, spin-polarised): 9.8 min on 16 vCPUs (AMD EPYC).", "r²SCAN all-electron LAPW single point with Bader charges (36 atoms, 108 k-points, spin-polarised): 25 min on 16 vCPUs (Intel Xeon).", "r²SCAN single point with Bader charges (36 atoms, 108 k-points, spin-polarised, 700 eV cutoff): 4.3 min on 16 vCPUs (Intel Xeon).", "Together these used 10 vCPU-hours."]}}